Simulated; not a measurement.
{"formula": "NiRuSi2", "space_group": "P2_1", "property": "plasma frequency and Fermi velocity", "method": {"name": "r²SCAN", "program": "The DFT code and BoltzTraP2 26.3.1", "known_error": "In our tests on 28 metals, its plasma frequencies missed the measured ones by 13% in the median and were mostly too high, most of all in the magnets Fe and FeSn, at 1.7 and 2.6 times the measured."}, "notes": ["BoltzTraP2 interpolated the bands from 4222 irreducible k-points. The sums over the Fermi surface are at 300 K, without spin–orbit coupling. The plasma frequency is Drude's, unscreened. All electrons are taken to have one mean free path λ, which isn't calculated. Correlations that make electrons heavier are left out."], "caution": "Some of these results are doubtful; see the notes after them.", "values": {"plasma_frequency_eV": 1.01, "rms_fermi_velocity_1e5_m_per_s": 2.16, "resistivity_times_mean_free_path_1e-16_ohm_m2": 115, "lowest_plasma_frequency_eV": 0.66, "highest_plasma_frequency_eV": 1.48, "resistivity_times_mean_free_path_along_best_axis_1e-16_ohm_m2": 61.1, "resistivity_times_mean_free_path_along_worst_axis_1e-16_ohm_m2": 223}, "structure": {"cell": {"a": 4.566, "b": 4.611, "c": 4.56, "beta": 89.93}, "sites": [["Ni", "2a", 0.1435, 0, 0.101], ["Ru", "2a", 0.3486, 0.7093, 0.6218], ["Si", "2a", 0.152, 0.1965, 0.5929], ["Si", "2a", 0.3296, 0.51, 0.0995]], "relaxed_in": "r²SCAN", "starting_structure": "a guess, made by putting other elements into another crystal's structure, and relaxing or resizing it with learned potentials"}, "ground_state": {"method": "r²SCAN", "program": "dft", "energy_above_hull_meV_per_atom": 0, "magnetic_order": "none"}, "notes_on_the_results": {"notes": ["The plasma frequency is 1.48 eV at 11° from [101], 0.67 along b and 0.66 at 11° from [10−1], with a root mean square of 1.01. On their own k-mesh, these sums have 0.10 states per eV and atom at the Fermi level.", "The resistivity times λ is 61.1 × 10⁻¹⁶ Ω m² at 14° from [101], 195 along b and 223 at 14° from [10−1], with a harmonic mean of 115.", "In this method it has few carriers, whose number rests on a slight overlap of the bands, so these figures are only rough.", "The remaining notes are on the crystal's structure and ground state.", "The ground state's bands, in r²SCAN, touch or overlap only slightly, and that functional can close a real gap."]}, "run_times": {"this_property": ["r²SCAN single point with band energies, 9 runs (8 atoms, 432 k-points): from 13 s (bands at 320 k-points) to 56 s (bands at 1,407 k-points) on 16 vCPUs (AMD EPYC), summing to 3.8 min.", "BoltzTraP2, band interpolation and Boltzmann transport, 3 runs (8 atoms, 4 bands): from 3 s (200 irreducible k-points) to 10 s (1,486 irreducible k-points) on 4 vCPUs (AMD EPYC), summing to 17 s.", "BoltzTraP2, band interpolation and Boltzmann transport (8 atoms, 4 bands, 4,222 irreducible k-points): 39 s on 32 vCPUs (Intel Xeon).", "Together these used 83 vCPU-minutes."]}}